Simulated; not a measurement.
{"title": "Ordered monolayers of R–SH (R = benzyl) on bare α-Al₂O₃(0001)", "method": "Plane-wave PAW DFT in VASP 6.6.1, at 0 K with no vibrations. rev-vdW-DF2 relaxed the structures, and r²SCAN+rVV10, optB88-vdW and BEEF-vdW are single points on those. The three vdW-DFs use VASP's recommended PAW datasets at 500 eV, and r²SCAN+rVV10 harder ones at 600 eV. The single points have real-space projectors, a dipole correction and on a metal a finer mesh of k-points than the relaxations. Smearing is Gaussian, of 0.15 eV on a metal and otherwise 0.03, and energies are extrapolated to none. At each density, rigid molecules with extended chains were packed from random starts, the learned potential PET-MAD-S with D3 relaxed and varied the best of those, and DFT relaxed the lowest few. The free molecule is the lowest of up to four conformers, with its chain extended. A second search on the potential began from the lowest arrangements of the heads and their protons that it had found with ethyl tails.", "known_errors": "This kind of calculation missed our marks against measured monolayers, each of which was compared at its measured density, or else at the one with the lowest energy per molecule. For 33 layers the change of work function was off by 0.5 to 0.6 eV (69 to 87%, by the functional), mostly too negative, which is about as poor as guessing one value. Only 8 of those were measured from a clean face, and there rev-vdW-DF2 was off by 0.4 eV (56%). The tilts of 22 were off by 23° (109%), mostly too large. The thicknesses of 13 were off by 18%, and the densities of 18 by 19%, both mostly too small. The energies are unchecked. A second, harder search of 55 random layers found a packing over 0.1 eV lower for 3 of them, by up to 0.3 eV (16%). It moved their changes of work function, which depend strongly on the packing, by about 0.14 eV (12%) on average, and by up to 1.6 eV. Finer k-points moved 16 layers' energies by at most 0.02 eV (0.3% on average). The layer is a perfect crystal with at most three molecules in its cell, on a flat face. So small a cell can space the heads unevenly, which overstates a layer's crowding. A real layer has disordered chains, domains and pinholes, and may rebuild the face, as thiolates do on Cu, Ag and Au by binding adatoms. The search started from the stated form of the head, with acidic protons free to move, so another form may be lower. No barrier to forming the layer, or to its falling apart, was calculated. The energies leave out the entropy that a gas loses on binding, and any solvent, so they don't by themselves say which density forms. ", "face": {"name": "bare α-Al₂O₃(0001)", "made": "The slab was cut from the bulk crystal, with 4 Al–O₃–Al layers, of which the lowest is held. Its back is bare and relaxed. It keeps the lattice constants of r²SCAN+rVV10, and was relaxed again in each layer's own cell."}, "molecule": {"formula": "C₇H₈S", "smiles": "SCc1ccccc1", "R": "benzyl"}, "equation": "R–SH → RS* + H*", "notation": "* marks what is on the face, and a negative energy is downhill from the clean face and the gas. The H* is on one of the face's anions. A tilt is from the face's normal, and the thickness runs from the clean face's highest atom to each molecule's highest, both other than H, and is averaged over the cell's molecules. The change of work function is that of the vacuum level over the face, against that under the slab. It leaves out band bending.", "layers": [{"molecules_per_nm²": 5.11, "area_per_molecule_Å²": 19.6, "molecules_in_the_cell": 2, "k_points": "2×4", "energy_of_the_equation_per_molecule_eV": {"rev-vdW-DF2": -1.78, "r²SCAN+rVV10": -1.9, "optB88-vdW": -2.02, "BEEF-vdW": -1.41}, "energy_per_area_in_rev-vdW-DF2_eV_per_nm²": -9.1, "change_of_work_function_eV": {"rev-vdW-DF2": 0.93, "r²SCAN+rVV10": 1.09, "optB88-vdW": 0.95, "BEEF-vdW": 1.04}, "tilt_of_each_tail_degrees": [13, 8], "thickness_Å": 7.8, "each_molecule's_bonds_to_the_face_Å": ["S–Al 2.21", "S–Al 2.21"], "packings_relaxed_with_the_potential": 424, "DFT's_other_packings_above_it_eV_per_molecule": [0.02, 0.09]}, {"molecules_per_nm²": 3.41, "area_per_molecule_Å²": 29.3, "molecules_in_the_cell": 2, "k_points": "2×4", "energy_of_the_equation_per_molecule_eV": {"rev-vdW-DF2": -2.0, "r²SCAN+rVV10": -2.16, "optB88-vdW": -2.22, "BEEF-vdW": -1.59}, "energy_per_area_in_rev-vdW-DF2_eV_per_nm²": -6.8, "change_of_work_function_eV": {"rev-vdW-DF2": -0.09, "r²SCAN+rVV10": -0.01, "optB88-vdW": -0.09, "BEEF-vdW": -0.02}, "tilt_of_each_tail_degrees": [88, 10], "thickness_Å": 5.8, "each_molecule's_bonds_to_the_face_Å": ["S–Al 2.25, C–Al 2.36", "S–Al 2.22"], "packings_relaxed_with_the_potential": 414, "DFT's_other_packings_above_it_eV_per_molecule": [0.0, 0.01, 0.17]}, {"molecules_per_nm²": 2.56, "area_per_molecule_Å²": 39.1, "molecules_in_the_cell": 1, "k_points": "2×4", "energy_of_the_equation_per_molecule_eV": {"rev-vdW-DF2": -2.27, "r²SCAN+rVV10": -2.45, "optB88-vdW": -2.51, "BEEF-vdW": -1.82}, "energy_per_area_in_rev-vdW-DF2_eV_per_nm²": -5.8, "change_of_work_function_eV": {"rev-vdW-DF2": -0.94, "r²SCAN+rVV10": -0.91, "optB88-vdW": -0.94, "BEEF-vdW": -0.9}, "tilt_of_each_tail_degrees": [98], "thickness_Å": 4.1, "each_molecule's_bonds_to_the_face_Å": ["S–Al 2.26, C–Al 2.29"], "packings_relaxed_with_the_potential": 173, "DFT's_other_packings_above_it_eV_per_molecule": [0.05, 0.06, 0.13]}], "between_the_densities": {"molecules_per_nm²_with_the_lowest_energy_per_molecule": {"rev-vdW-DF2": 2.56, "r²SCAN+rVV10": 2.56, "optB88-vdW": 2.56, "BEEF-vdW": 2.56}, "one_density_is_within_0.05_eV_of_the_lowest_in_every_method": true, "energy_of_each_added_molecule_eV": {"from 2.56 to 3.41 per nm²": {"rev-vdW-DF2": -1.2, "r²SCAN+rVV10": -1.3, "optB88-vdW": -1.4, "BEEF-vdW": -0.9}, "from 3.41 to 5.11 per nm²": {"rev-vdW-DF2": -1.3, "r²SCAN+rVV10": -1.4, "optB88-vdW": -1.6, "BEEF-vdW": -1.0}}, "note": "An added molecule's energy is a small difference between two layers, which magnifies their errors several times."}, "structure_of_one_layer": {"molecules_per_nm²": 5.11, "cell_Å": [[2.695, 7.779, 0.0], [-4.491, 1.556, 0.0], [0.0, 0.0, 30.0]], "atoms_Å": ["Al -4.49 1.56 1.00 held", "O -1.57 0.59 1.14 held", "O -0.62 3.01 1.14 held", "O -3.19 2.62 1.14 held", "Al -3.59 4.15 2.00 held", "Al -1.80 2.08 2.30", "O 0.61 4.05 3.29", "O -0.22 1.62 3.30", "O -2.19 3.66 3.29", "Al -0.00 0.00 4.19", "Al 0.90 2.59 4.62", "O -0.60 3.21 5.50", "O -3.40 2.53 5.51", "O 1.31 8.27 5.58", "Al -1.83 2.14 6.47", "Al 0.04 0.02 6.79", "O -2.01 3.59 7.63", "O -2.93 1.14 7.66", "O -0.31 1.62 7.75", "Al 1.09 2.77 8.39", "Al -0.90 4.67 1.00 held", "O -2.47 5.26 1.14 held", "O -1.52 7.68 1.14 held", "O 0.40 5.74 1.14 held", "Al 0.00 7.26 2.00 held", "Al -2.69 6.74 2.30", "O -0.28 8.71 3.32", "O -1.11 6.30 3.30", "O 1.40 6.79 3.30", "Al -0.89 4.66 4.18", "Al 0.00 7.27 4.66", "O -1.55 7.91 5.52", "O 0.26 5.64 5.50", "O -2.26 5.13 5.44", "Al 1.83 5.09 6.39", "Al -0.84 4.68 6.80", "O 1.57 6.84 7.97", "O 0.69 4.30 7.64", "O -1.28 6.26 7.56", "Al -0.16 7.31 8.37", "S -0.92 7.22 10.45", "C 0.15 8.36 11.46", "C -0.22 8.27 12.91", "C 0.25 7.20 13.68", "C -0.03 7.13 15.04", "C -0.80 8.12 15.65", "C -1.29 9.18 14.89", "C -1.01 9.25 13.52", "H 0.04 9.39 11.08", "H 1.19 8.04 11.31", "H 0.88 6.44 13.21", "H 0.37 6.29 15.62", "H -1.01 8.07 16.72", "H -1.90 9.95 15.35", "H -1.40 10.09 12.94", "S 0.91 2.38 10.55", "C 0.32 3.95 11.36", "C 0.32 3.75 12.84", "C -0.83 3.26 13.48", "C -0.85 3.07 14.86", "C 0.28 3.37 15.62", "C 1.43 3.85 15.00", "C 1.45 4.03 13.61", "H -0.69 4.17 10.99", "H 1.00 4.76 11.06", "H -1.72 3.05 12.88", "H -1.76 2.70 15.33", "H 0.26 3.23 16.71", "H 2.32 4.08 15.58", "H 2.36 4.40 13.13", "H -0.82 1.50 8.58", "H 2.03 6.46 8.78"]}, "run_times": ["rev-vdW-DF2 relaxation of a molecule in VASP, with the learned potential PET-MAD-S choosing the steps, 2 runs (16 atoms): 227 to 473 s each on 32 vCPUs (AMD EPYC).", "single points of a molecule in VASP, in rev-vdW-DF2, optB88-vdW, BEEF-vdW (16 atoms): 255 s on 32 vCPUs (AMD EPYC).", "single points of a molecule in VASP, in r²SCAN+rVV10 (16 atoms): 181 s on 32 vCPUs (AMD EPYC).", "search over packings with the learned potential PET-MAD-S and D3, 12 runs (58 to 92 atoms): 277 to 764 s each on 32 vCPUs (AMD EPYC, Intel Xeon).", "rev-vdW-DF2 relaxation in VASP, with the learned potential PET-MAD-S choosing the steps, 14 runs (56 to 92 atoms): 356 to 1,099 s each on 32 vCPUs (AMD EPYC, Intel Xeon).", "rev-vdW-DF2 relaxation in VASP, with the learned potential PET-MAD-S choosing the steps, 3 runs (40 atoms): 460 to 633 s each on 16 vCPUs (AMD EPYC, Intel Xeon).", "single points in VASP, in rev-vdW-DF2, optB88-vdW, BEEF-vdW, 4 runs (56 to 92 atoms): 460 to 828 s each on 32 vCPUs (AMD EPYC).", "single points in VASP, in r²SCAN+rVV10, 5 runs (40 to 92 atoms): 339 to 915 s each on 32 vCPUs (AMD EPYC, Intel Xeon).", "single points in VASP, in rev-vdW-DF2, with spin, 3 runs (56 to 92 atoms): 261 to 384 s each on 32 vCPUs (AMD EPYC).", "single points in VASP, in rev-vdW-DF2, optB88-vdW, BEEF-vdW (40 atoms): 376 s on 16 vCPUs (Intel Xeon).", "search over packings with the learned potential PET-MAD-S and D3, 6 runs (49 to 56 atoms): 164 to 422 s each on 16 vCPUs (AMD EPYC, Intel Xeon)."]}